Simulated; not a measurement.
{"material": "P6₃/mcm Ta₅N₆(10-10) on P4/nmm WO₃(001)", "family": "metals on semiconductors and insulators", "design": {"substrate": "WO3", "film": "Ta5N6", "fit": 1}, "method": "One abrupt interface between two stoichiometric slabs in vacuum, at 0 K, with the film strained to the substrate. Indices are on the axes of each space group's standard setting. Each crystal was relaxed beforehand in r²SCAN+rVV10 in VASP. The learned potential PET-MAD ranked its faces and endings, and with D3 chose the arrangement, and but for magnetic metals and some other magnets set the film's thinning and inner displacements and each slab's far face, which DFT holds as they are. r²SCAN+rVV10 in our DFT code (PAW, 480 eV, dipole correction) relaxed up to 6 Å on each side of the interface, and the same atoms of each slab alone, for up to three pairs of endings. The values are those of the pair with the highest work of separation less the cost of its two cuts, which is the potential's less what the bare slabs gain in DFT. Band edges are those of the unstrained bulk crystals in HSE06, plus any spin–orbit shift from r²SCAN in VASP, lined up by the atoms' potentials in each slab's middle, and followed to the interface along any field there.", "check_against_measurements": {"summary": "The barriers were compared with published measurements on 249 pairs, whatever face was measured and with a pair's two barriers related by its measured gap, and were 0.45 eV off for electrons and 0.53 for holes (root mean square), with the largest misses on wide gaps. Their differences between two substrates under one metal beat predicting none, though for electrons only narrowly without the gaps of over 5 eV, but those between two metals on one substrate didn't: they were 0.44 eV off against 0.38, though 70% of those measured at 0.2 eV or more had the right sign. The works were compared with those of 62 pairs, mostly from liquid drops on ceramics or glass and then raised by 28% (the median by which the solid metals' calculated surface energies exceed their liquids' measured surface tensions), and were 0.76 J/m² too high on average, most of all on nitrides, SiC and diamond, and their differences were worse than predicting none (1.04 against 0.54 J/m²). The dipole is unchecked. Where two metals' barriers were calculated to differ by 0.65 eV or more, the measured difference was typically a third of that, so a ranking of metals is the calculation's, and may not hold in real contacts. The 25 electron barriers that were calculated at 0.6 eV or less, with 1.5 eV or more for holes, were 0.5 eV too low on average. About a fifth of the library was added after this comparison: most of its magnets, ordered alloys and semimetals, every crystal of over 24 atoms, and those with Pr, Nd or a noble gas. Eleven electron barriers with those metals, seven of them Cr's, were then 0.77 eV off, or 0.43 without Cr on BN, which was 2.2 eV too low. Three more were stopped unfinished.", "properties": {"electron barrier": {"bar": "missed, with an error in a change of substrate of 0.63 eV, against a bar of 0.40 and 1.31 for predicting no change", "least_change_taken_as_resolved": "0.65 eV"}, "hole barrier": {"bar": "missed, with an error in a change of substrate of 0.80 eV, against a bar of 0.40 and 1.71 for predicting no change", "least_change_taken_as_resolved": "0.8 eV"}}, "failed": {"a barrier's change between two metals on one substrate": "an error of 0.44 eV, against a bar of 0.40 and 0.38 for predicting no change", "work of separation": "an error in a change of 1.04 J/m², against a bar of 0.45 and 0.54 for predicting no change"}}, "known_limit": "Against measurements of liquid metals on crystals with a gap, this method's works of separation did worse than predicting no change. They are those of ideal, clean faces, and can be many times the measured ones, above all on diamond, SiC and nitrides.", "warnings": ["Nothing tests how far the two crystals would react in time, or whether this interface could be grown. Other faces, endings or oxygen contents can give very different values."], "caution": "Some of these results are doubtful; see the notes after them.", "substrate": {"formula": "WO3", "space_group": "P4/nmm", "lattice_lengths_A": [5.302, 5.302, 3.92], "face": "(001)", "cells_in_the_ending": 1, "outer_planes_before_relaxing": "O, WO₄ at 2.0 Å, W at 2.3 Å (the cut goes through a plane of O₂, and leaves it partly filled, with O)", "on_the_relaxed_bare_face": "each element's outermost atom lies at a depth of 0.0 Å for O and 1.7 Å for W", "hse06_gap_eV": 1.66, "r2scan_rvv10_gap_without_spin_orbit_coupling_eV": 0.94, "spin_orbit_coupling_included": true, "bare_ionisation_energy_eV": 8.55, "bare_electron_affinity_eV": 6.88}, "film": {"formula": "Ta5N6", "space_group": "P6_3/mcm", "lattice_lengths_A": [5.175, 5.175, 10.404], "face": "(10-10)", "cells_in_the_ending": 1, "outer_planes_before_relaxing": "Ta₄N₄, Ta₄N₄ at 1.5 Å", "on_the_relaxed_bare_face": "each element's outermost atom lies at a depth of 0.0 Å for N and 0.1 Å for Ta", "note": "The lattice lengths are the unstrained crystal's, and the bare levels the strained film's.", "bare_work_function_eV": 4.03}, "fit": "1 cell of Ta₅N₆(10-10) on 2 of WO₃(001), with [1-210] along [100], in 56.2 Å² and 162 atoms; the film is strained by +2.5% and +1.9% in the plane and −1.3% along its normal", "values": {"electron_barrier_eV": -0.89, "hole_barrier_eV": 2.55, "work_of_separation_J_per_m2": 2.7, "shortest_distance_across_A": 1.96, "interface_dipole_eV": -1.96}, "standard_errors": {"electron_barrier_eV": 0.89, "hole_barrier_eV": 0.89, "interface_dipole_eV": 0.89}, "definitions": {"electron_barrier_eV": "The substrate's conduction edge less the Fermi level.", "hole_barrier_eV": "The Fermi level less the substrate's valence edge.", "work_of_separation_J_per_m2": "The energy to part the interface into two relaxed slabs, with the film still strained.", "shortest_distance_across_A": "The shortest distance between an atom of the substrate and one of the film.", "interface_dipole_eV": "How far joining raises the film's levels against the substrate's, from where a common vacuum level puts them.", "standard_errors": "Rough allowances for tied endings, a field in a slab, charge in r²SCAN's bands or a semimetal's gap on the k-mesh. They aren't statistical, and leave out the method's own error."}, "search": ["the learned potential PET-MAD, with D3's dispersion, relaxed 30 placings of 3 pairs of endings, and has a work of separation of 2.55 J/m² for this one", "WO₃ ends, before relaxing and in one cell of its face, in O, WO₄ at 2.0 Å, W at 2.3 Å (the cut goes through a plane of O₂, and leaves it partly filled, with O)", "Ta₅N₆ ends, before relaxing and in one cell of its face, in Ta₄N₄, Ta₄N₄ at 1.5 Å"], "other_endings": ["in the same DFT with Ta₅N₆ ending in Ta₂N₄, Ta₄N₄ at 1.5 Å, Ta₄N₄ at 3.0 Å, which ranks 0.43 J/m² behind: electron barrier −0.86 eV, hole barrier 2.53 eV, dipole −1.80 eV and work of separation 2.20 J/m², with a bare work function of 4.22 eV for Ta₅N₆ and Ta–O nearest across (its joined cell's furthest atom, of O, moved 0.55 Å; less sure, for charge in r²SCAN's own bands and a negative barrier)", "in the same DFT with Ta₅N₆ ending in TaN₂, Ta₄N₄ at 1.5 Å, Ta₄N₄ at 3.0 Å (the cut goes through a plane of Ta₂N₄, and leaves it partly filled, with TaN₂), which ranks 0.79 J/m² behind: electron barrier −0.83 eV, hole barrier 2.50 eV, dipole −1.96 eV and work of separation 1.81 J/m², with a bare work function of 4.09 eV for Ta₅N₆ and Ta–O nearest across (its joined cell's furthest atom, of O, moved 0.66 Å; less sure, for charge in r²SCAN's own bands and a negative barrier)"], "bonding": "shortest distance across 1.96 Å (Ta–O, the film's atom first); contacts within 1.17 times their covalent radii and 0.7 Å of both atoms' shortest: Ta–O 12.4 per nm² at 1.96–2.17 Å", "structure": {"cell_A": [[5.302, 0.0, 0.0], [0.0, 10.605, 0.0], [0.0, 0.0, 50.4]], "symbols": "O W O O O O W O O W O O O O W O O W O O O O W O O W O O O O W O O W O O O O W O O W O O O O W O O W O O O O W O O W O O O O W O O W O O O O W O O W O O O O W O O W O O O O W O O W O O O O W O Ta Ta N N N N Ta Ta Ta Ta N N N N N N N N Ta Ta Ta Ta Ta Ta N N N N Ta Ta Ta Ta N N N N N N N N Ta Ta Ta Ta Ta Ta N N N N Ta Ta Ta Ta N N N N N N N N Ta Ta Ta Ta", "substrate_atoms": 96, "positions_from_the_learned_potential_A": [[5.3, 2.65, 7.1], [0.01, 2.65, 8.79], [3.95, 1.3, 9.07], [1.35, 1.3, 9.06], [1.35, 4.01, 9.05], [3.94, 4.0, 9.05], [2.66, 0.0, 9.48], [5.3, 2.66, 11.11], [2.65, 10.6, 11.2], [0.0, 2.65, 12.87], [3.98, 1.33, 13.12], [1.33, 1.33, 13.12], [1.33, 3.98, 13.12], [3.98, 3.98, 13.12], [2.65, 0.0, 13.38], [0.0, 2.65, 15.03], [2.65, 0.0, 15.13], [0.0, 2.65, 16.79], [3.98, 1.33, 17.04], [1.33, 1.33, 17.04], [1.33, 3.98, 17.04], [3.98, 3.98, 17.04], [2.65, 0.0, 17.3], [0.0, 2.65, 18.95], [2.65, 0.0, 19.05], [0.0, 2.65, 20.71], [3.98, 1.33, 20.96], [1.33, 1.33, 20.96], [1.33, 3.98, 20.96], [3.98, 3.98, 20.96], [2.65, 0.0, 21.22], [0.0, 2.65, 22.87], [2.65, 0.0, 22.97], [0.0, 2.65, 24.63], [3.98, 1.33, 24.88], [1.33, 1.33, 24.88], [1.33, 3.98, 24.88], [3.98, 3.98, 24.88], [2.63, 10.6, 24.98], [0.39, 2.79, 26.9], [2.44, 10.56, 26.9], [0.06, 2.58, 28.57], [4.02, 1.3, 28.42], [1.39, 1.3, 29.07], [1.34, 3.89, 29.42], [4.04, 3.9, 28.81], [2.75, 10.57, 28.7], [4.1, 10.57, 30.45], [5.3, 7.95, 7.1], [0.01, 7.96, 8.79], [3.95, 6.6, 9.07], [1.35, 6.6, 9.06], [1.35, 9.31, 9.05], [3.94, 9.3, 9.05], [2.66, 5.3, 9.48], [5.3, 7.96, 11.11], [2.65, 5.3, 11.2], [0.0, 7.95, 12.87], [3.98, 6.63, 13.12], [1.33, 6.63, 13.12], [1.33, 9.28, 13.12], [3.98, 9.28, 13.12], [2.65, 5.3, 13.38], [0.0, 7.95, 15.03], [2.65, 5.3, 15.13], [0.0, 7.95, 16.79], [3.98, 6.63, 17.04], [1.33, 6.63, 17.04], [1.33, 9.28, 17.04], [3.98, 9.28, 17.04], [2.65, 5.3, 17.3], [0.0, 7.95, 18.95], [2.65, 5.3, 19.05], [0.0, 7.95, 20.71], [3.98, 6.63, 20.96], [1.33, 6.63, 20.96], [1.33, 9.28, 20.96], [3.98, 9.28, 20.96], [2.65, 5.3, 21.22], [0.0, 7.95, 22.87], [2.65, 5.3, 22.97], [0.0, 7.95, 24.63], [3.98, 6.63, 24.88], [1.33, 6.63, 24.88], [1.33, 9.28, 24.88], [3.98, 9.28, 24.88], [2.64, 5.3, 24.93], [0.13, 7.94, 26.92], [2.65, 5.26, 26.91], [0.03, 7.91, 28.67], [3.98, 6.63, 29.3], [1.34, 6.58, 28.85], [1.13, 9.3, 29.44], [3.79, 9.08, 28.54], [2.67, 5.23, 28.72], [2.71, 5.28, 30.7], [1.52, 4.03, 43.24], [0.11, 9.34, 43.25], [1.57, 8.01, 43.3], [0.07, 5.36, 43.29], [0.07, 2.71, 43.29], [1.57, 0.05, 43.29], [4.3, 4.04, 41.98], [2.64, 9.34, 41.98], [0.82, 1.38, 42.08], [0.82, 6.69, 42.08], [4.4, 7.98, 41.93], [2.54, 2.68, 41.93], [4.4, 0.08, 41.93], [2.54, 5.39, 41.93], [5.15, 5.38, 40.48], [1.79, 0.08, 40.48], [5.15, 2.69, 40.47], [1.78, 7.99, 40.47], [3.47, 1.38, 40.44], [3.47, 6.69, 40.44], [0.02, 9.33, 40.38], [1.62, 4.03, 40.38], [4.36, 4.04, 38.97], [2.58, 9.34, 38.97], [4.34, 7.98, 38.98], [2.6, 5.39, 38.98], [2.6, 2.68, 38.98], [4.34, 0.09, 38.98], [1.67, 4.04, 37.54], [5.27, 9.34, 37.54], [3.47, 1.38, 37.49], [3.47, 6.69, 37.5], [1.74, 7.98, 37.46], [5.2, 2.68, 37.46], [1.74, 0.09, 37.46], [5.2, 5.39, 37.46], [2.53, 5.39, 36.08], [4.41, 0.09, 36.07], [2.54, 2.68, 36.06], [4.4, 7.98, 36.05], [0.82, 1.4, 36.0], [0.8, 6.69, 36.04], [2.64, 9.34, 35.99], [4.3, 4.04, 35.99], [1.68, 4.03, 34.57], [5.24, 9.34, 34.53], [1.72, 8.01, 34.58], [5.25, 5.4, 34.57], [5.2, 2.71, 34.57], [1.69, 0.07, 34.58], [4.26, 4.08, 33.11], [2.66, 9.33, 33.12], [0.86, 1.46, 33.09], [1.01, 6.67, 33.12], [4.52, 8.09, 32.84], [2.52, 2.79, 32.84], [4.46, 0.05, 33.09], [2.5, 5.36, 33.12], [5.2, 5.52, 31.76], [1.82, 0.18, 31.76], [5.13, 2.66, 31.57], [1.93, 7.92, 31.71], [3.61, 1.27, 31.84], [3.73, 6.92, 31.35], [0.25, 9.4, 31.41], [1.35, 4.11, 31.55]], "relaxed_positions_A": [[5.3, 2.65, 7.1], [0.01, 2.65, 8.79], [3.95, 1.3, 9.07], [1.35, 1.3, 9.06], [1.35, 4.01, 9.05], [3.94, 4.0, 9.05], [2.66, 0.0, 9.48], [5.3, 2.66, 11.11], [2.65, 10.6, 11.2], [0.0, 2.65, 12.87], [3.98, 1.33, 13.12], [1.33, 1.33, 13.12], [1.33, 3.98, 13.12], [3.98, 3.98, 13.12], [2.65, 0.0, 13.38], [0.0, 2.65, 15.03], [2.65, 0.0, 15.13], [0.0, 2.65, 16.79], [3.98, 1.33, 17.04], [1.33, 1.33, 17.04], [1.33, 3.98, 17.04], [3.98, 3.98, 17.04], [2.65, 0.0, 17.3], [0.0, 2.65, 18.95], [2.65, 0.0, 19.05], [0.0, 2.65, 20.71], [3.98, 1.33, 20.96], [1.33, 1.33, 20.96], [1.33, 3.98, 20.96], [3.98, 3.98, 20.96], [2.65, 0.0, 21.22], [0.0, 2.65, 22.87], [2.65, 0.0, 22.97], [0.0, 2.65, 24.63], [3.98, 1.33, 24.88], [1.33, 1.33, 24.88], [1.33, 3.98, 24.88], [3.98, 3.98, 24.88], [2.63, 10.6, 25.01], [0.36, 2.75, 26.84], [2.41, 10.56, 26.89], [0.06, 2.55, 28.53], [4.06, 1.23, 28.36], [1.41, 1.28, 29.09], [1.3, 3.86, 29.38], [4.0, 3.83, 28.75], [2.75, 10.55, 28.71], [4.01, 10.51, 30.42], [5.3, 7.95, 7.1], [0.01, 7.96, 8.79], [3.95, 6.6, 9.07], [1.35, 6.6, 9.06], [1.35, 9.31, 9.05], [3.94, 9.3, 9.05], [2.66, 5.3, 9.48], [5.3, 7.96, 11.11], [2.65, 5.3, 11.2], [0.0, 7.95, 12.87], [3.98, 6.63, 13.12], [1.33, 6.63, 13.12], [1.33, 9.28, 13.12], [3.98, 9.28, 13.12], [2.65, 5.3, 13.38], [0.0, 7.95, 15.03], [2.65, 5.3, 15.13], [0.0, 7.95, 16.79], [3.98, 6.63, 17.04], [1.33, 6.63, 17.04], [1.33, 9.28, 17.04], [3.98, 9.28, 17.04], [2.65, 5.3, 17.3], [0.0, 7.95, 18.95], [2.65, 5.3, 19.05], [0.0, 7.95, 20.71], [3.98, 6.63, 20.96], [1.33, 6.63, 20.96], [1.33, 9.28, 20.96], [3.98, 9.28, 20.96], [2.65, 5.3, 21.22], [0.0, 7.95, 22.87], [2.65, 5.3, 22.97], [0.0, 7.95, 24.63], [3.98, 6.63, 24.88], [1.33, 6.63, 24.88], [1.33, 9.28, 24.88], [3.98, 9.28, 24.88], [2.64, 5.3, 24.95], [0.08, 7.97, 26.86], [2.64, 5.24, 26.9], [-0.0, 7.87, 28.62], [3.98, 6.57, 29.26], [1.3, 6.57, 28.8], [1.01, 9.29, 29.39], [3.65, 8.97, 28.52], [2.65, 5.17, 28.72], [2.71, 5.23, 30.67], [1.49, 4.01, 43.23], [0.08, 9.31, 43.23], [1.54, 7.99, 43.28], [0.04, 5.33, 43.27], [0.04, 2.69, 43.27], [1.54, 0.03, 43.28], [4.27, 4.01, 41.96], [2.61, 9.31, 41.96], [0.78, 1.36, 42.07], [0.79, 6.67, 42.07], [4.37, 7.96, 41.92], [2.51, 2.66, 41.92], [4.37, 0.06, 41.92], [2.51, 5.36, 41.92], [5.12, 5.35, 40.46], [1.76, 0.05, 40.46], [5.12, 2.66, 40.46], [1.75, 7.97, 40.46], [3.44, 1.36, 40.43], [3.44, 6.67, 40.43], [-0.02, 9.31, 40.37], [1.59, 4.01, 40.37], [4.33, 4.01, 38.95], [2.55, 9.31, 38.95], [4.31, 7.96, 38.96], [2.57, 5.36, 38.96], [2.57, 2.66, 38.96], [4.31, 0.06, 38.96], [1.64, 4.01, 37.53], [5.24, 9.31, 37.53], [3.44, 1.36, 37.48], [3.44, 6.66, 37.48], [1.71, 7.96, 37.44], [5.17, 2.65, 37.44], [1.71, 0.06, 37.45], [5.17, 5.37, 37.45], [2.5, 5.38, 36.06], [4.37, 0.08, 36.04], [2.51, 2.65, 36.05], [4.37, 7.95, 36.03], [0.8, 1.34, 36.01], [0.77, 6.68, 36.03], [2.61, 9.32, 35.97], [4.27, 4.01, 35.96], [1.66, 4.03, 34.56], [5.21, 9.33, 34.51], [1.66, 7.98, 34.55], [5.25, 5.38, 34.56], [5.22, 2.66, 34.54], [1.62, 0.09, 34.55], [4.22, 4.06, 33.1], [2.62, 9.33, 33.13], [0.83, 1.54, 32.97], [0.97, 6.68, 33.03], [4.5, 8.08, 32.84], [2.52, 2.78, 32.88], [4.43, 0.05, 33.04], [2.46, 5.37, 33.09], [5.15, 5.49, 31.77], [1.77, 0.17, 31.76], [5.04, 2.69, 31.52], [1.91, 7.92, 31.69], [3.57, 1.25, 31.78], [3.72, 6.89, 31.31], [0.21, 9.35, 31.39], [1.34, 4.08, 31.54]], "largest_force_eV_per_A": 0.071}, "notes_on_the_results": {"warnings": ["Alone, the slab of WO₃ carries a field, by which its bare levels were moved 0.14 eV.", "WO₃'s bare levels, and so the dipole, are those of its partly filled plane, and may be far from a real surface's. So may the line-up, where the crystals hardly bond.", "The Fermi level has reached r²SCAN's own conduction band, whose carriers hold it back, so the barriers are less sure. The edges are read just behind the relaxed atoms.", "A negative barrier's size isn't reliable, since the edges were corrected after the charge had settled, and the k-mesh misses the band's extremum. It means that there is little or no barrier, and that the other is about the gap.", "The joined cell has rearranged, moving an atom of O in WO₃ by 1.4 Å, and another search could end elsewhere."]}, "run_times": ["structure search with the learned potential PET-MAD and D3 (162 atoms): 554 s on 16 vCPUs (AMD EPYC).", "r²SCAN+rVV10 potentials and edges of a bulk crystal in our DFT code (8 atoms): 8 s on 16 vCPUs (Intel Xeon).", "HSE06 band edges of a bulk crystal in our DFT code (8 atoms): 5 s on 16 vCPUs (AMD EPYC).", "r²SCAN+rVV10 relaxation of a slab in our DFT code, 7 runs (66 to 162 atoms): 111 to 1,730 s each on 16 vCPUs (AMD EPYC).", "r²SCAN+rVV10 single point of a slab in our DFT code, 3 runs (162 atoms): 143 to 278 s each on 60 vCPUs (AMD EPYC, Intel Xeon).", "r²SCAN+rVV10 single point of a slab in our DFT code, 4 runs (66 to 96 atoms): 62 to 122 s each on 16 vCPUs (AMD EPYC)."]}